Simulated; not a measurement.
{"formula": "Ba3Ag3Al8", "space_group": "Immm", "property": "Bader charges", "method": {"name": "r²SCAN, with Bader's analysis of the density", "program": "our DFT code", "known_error": "In our tests on over 100 crystals, our DFT code's and VASP's mean charges of an element differed by 0.01 e in the median, and by about 0.3 e at most, in perchlorates, where our DFT code's match a calculation with all the electrons."}, "notes": ["Sites are numbered by element in the order of the structure's list, and are given only where an element's atoms differ by 0.05 e or more.", "A Bader charge is not an oxidation state: in a salt it's usually smaller, and in an alloy it also counts how the atoms share the space.", "Our own script averages the atoms' charges, and gives any maximum of the density on a bond between two like atoms of a non-metal or metalloid to those atoms.", "Electrons between the atoms, as in an electride, count as an atom's unless the density has a maximum there."], "caution": "The crystal's structure or ground state is in some doubt; see the notes after the results.", "structure": {"cell": {"a": 4.459, "b": 11.974, "c": 12.933}, "sites": [["Ba", "2a", 0, 0, 0], ["Ba", "4i", 0, 0, 0.2958], ["Ag", "2d", 0.5, 0, 0.5], ["Ag", "4h", 0, 0.2318, 0.5], ["Al", "8l", 0, 0.3013, 0.1075], ["Al", "8l", 0, 0.3093, 0.3122]], "relaxed_in": "r²SCAN", "starting_structure": "a guess, made by putting other elements into a known structure and scaling its cell"}, "values": {"mean_charges_e": {"Ba": 1.15, "Ag": -1.59, "Al": 0.16}, "charges_of_unlike_sites_e": {"Ba1": 1.22, "Ba2": 1.12, "Ag1": -1.0, "Ag2": -1.89, "Al1": 0.41, "Al2": -0.08}, "mean_basin_volumes_Å3": {"Ba": 29.1, "Ag": 30.0, "Al": 21.0}}, "ground_state": {"method": "r²SCAN", "program": "our DFT code", "energy_above_hull_meV_per_atom": 79, "magnetic_order": "none"}, "notes_on_the_results": {"notes": ["The remaining notes are on the crystal's structure and ground state.", "The crystal's relaxation moved far from the starting structure."]}, "run_times": {"this_property": ["Our DFT code, r²SCAN single point with Bader charges (14 atoms, 288 k-points): 29 s on 16 vCPUs (AMD EPYC)."]}}